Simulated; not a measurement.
{"material": "P4/nmm LaCuOSe(101) on C2/c Lu₂SiO₅(11-1)", "family": "junctions of semiconductors and insulators", "design": {"substrate": "Lu2SiO5", "film": "LaCuOSe", "fit": 1}, "method": "One abrupt interface between two stoichiometric slabs in vacuum, at 0 K, with the film strained to the substrate. Indices are on the axes of each space group's standard setting. Each crystal was relaxed beforehand in r²SCAN+rVV10 in VASP. The learned potential PET-MAD ranked its faces and endings, and with D3 chose the arrangement, and but for magnetic metals and some other magnets set the film's thinning and inner displacements and each slab's far face, which DFT holds as they are. r²SCAN+rVV10 in our DFT code (PAW, 480 eV, dipole correction) relaxed up to 6 Å on each side of the interface, and the same atoms of each slab alone, for up to three pairs of endings. The values are those of the pair with the highest work of separation less the cost of its two cuts, which is the potential's less what the bare slabs gain in DFT. Band edges are those of the unstrained bulk crystals in HSE06, plus any spin–orbit shift from r²SCAN in VASP, lined up by the atoms' potentials in each slab's middle, and followed to the interface along any field there.", "check_against_measurements": {"summary": "The valence offsets were compared with published measurements on 103 pairs, whatever face was measured, and the conduction offsets on 40, many of them derived from measured gaps. They were 0.91 and 0.93 eV off (root mean square). Half of the valence offsets were within 0.38 eV, but 19 missed by over 1 eV, and the worst by 3.9 eV. Sorted afterwards, those with a face that is said to be made neutral by a partly filled plane, or with a warning of a field, did no better than predicting no change, and those with a gap of over 6 eV were about 1.2 eV off. The work and the dipole are unchecked. About a fifth of the library was added after this comparison: most of its magnets, ordered alloys and semimetals, every crystal of over 24 atoms, and those with Pr, Nd or a noble gas.", "properties": {"valence offset": {"bar": "missed, with a mean error in a change of 0.92 eV, against a bar of 0.35 and 1.76 for predicting no change", "least_change_taken_as_resolved": "0.95 eV"}, "conduction offset": {"bar": "missed, with a mean error in a change of 0.70 eV, against a bar of 0.35 and 1.42 for predicting no change", "least_change_taken_as_resolved": "0.95 eV"}}}, "known_limit": "Where our DFT code holds a lanthanide's 4f shell in the core, it uses pslibrary's PAW files with an added f projector. That projector was set by agreement with VASP, so a repeat in VASP isn't wholly independent.", "warnings": ["The 4f electrons of Lu are held in the core, as for a trivalent atom, by pslibrary's PAW files with an added f projector that was set by agreement with VASP.", "Only those faces of Lu₂SiO₅ that have small cells were tried, so it may have one of lower energy.", "Nothing tests how far the two crystals would react in time, or whether this interface could be grown. Other faces, endings or oxygen contents can give very different values."], "caution": "Some of these results are doubtful; see the notes after them.", "substrate": {"formula": "Lu2SiO5", "space_group": "C2/c", "lattice_lengths_A": [14.141, 6.564, 10.09], "face": "(11-1)", "cells_in_the_ending": 1, "outer_planes_before_relaxing": "LuO₂, LuSiO₃ at 0.9 Å, Lu₂O at 1.6 Å, O₂ at 2.0 Å (the cut goes through a plane of LuO₃, and leaves it partly filled, with LuO₂)", "on_the_relaxed_bare_face": "each element's outermost atom lies at a depth of 0.0 Å for O, 0.3 Å for Lu and 1.0 Å for Si", "hse06_gap_eV": 6.52, "r2scan_rvv10_gap_without_spin_orbit_coupling_eV": 5.37, "spin_orbit_coupling_included": true, "bare_ionisation_energy_eV": 7.15, "bare_electron_affinity_eV": 0.63}, "film": {"formula": "LaCuOSe", "space_group": "P4/nmm", "lattice_lengths_A": [4.043, 4.043, 8.748], "face": "(101)", "cells_in_the_ending": 1, "outer_planes_before_relaxing": "La, CuO at 0.5 Å, Se at 1.1 Å, Se at 1.7 Å", "on_the_relaxed_bare_face": "each element's outermost atom lies at a depth of 0.0 Å for La, 0.3 Å for O, 0.8 Å for Se and 1.0 Å for Cu", "note": "The lattice lengths are the unstrained crystal's, and the bare levels the strained film's.", "hse06_gap_eV": 2.62, "r2scan_rvv10_gap_without_spin_orbit_coupling_eV": 1.82, "spin_orbit_coupling_included": true, "bare_ionisation_energy_eV": 3.19, "bare_electron_affinity_eV": 0.57}, "fit": "2 cells of LaCuOSe(101) on 1 of Lu₂SiO₅(11-1), with [010] along [1-10], in 72.6 Å² and 208 atoms; the film is strained by −2.6% and −4.3% in the plane and +2.9% along its normal", "values": {"valence_offset_eV": 3.72, "conduction_offset_eV": -0.17, "work_of_separation_J_per_m2": 1.32, "shortest_distance_across_A": 2.12, "interface_dipole_eV": -0.24, "alignment": "straddling (type I), with the lower conduction edge in LaCuOSe and the higher valence edge in LaCuOSe"}, "standard_errors": {}, "definitions": {"valence_offset_eV": "The film's valence edge less the substrate's.", "conduction_offset_eV": "The film's conduction edge less the substrate's.", "work_of_separation_J_per_m2": "The energy to part the interface into two relaxed slabs, with the film still strained.", "shortest_distance_across_A": "The shortest distance between an atom of the substrate and one of the film.", "interface_dipole_eV": "How far joining raises the film's levels against the substrate's, from where a common vacuum level puts them."}, "search": ["the learned potential PET-MAD, with D3's dispersion, relaxed 32 placings of 2 pairs of endings, and has a work of separation of 1.38 J/m² for this one", "Lu₂SiO₅ ends, before relaxing and in one cell of its face, in LuO₂, LuSiO₃ at 0.9 Å, Lu₂O at 1.6 Å, O₂ at 2.0 Å (the cut goes through a plane of LuO₃, and leaves it partly filled, with LuO₂)", "LaCuOSe ends, before relaxing and in one cell of its face, in La, CuO at 0.5 Å, Se at 1.1 Å, Se at 1.7 Å"], "other_endings": ["in the same DFT with LaCuOSe ending in Se, CuO at 0.6 Å, La at 1.1 Å, La at 1.9 Å, which ranks 0.28 J/m² behind: valence offset +3.59 eV, conduction offset −0.31 eV, dipole +1.59 eV and work of separation 0.97 J/m², with a bare ionisation energy of 5.15 eV for LaCuOSe and La–O nearest across (its joined cell's furthest atom, of La, moved 1.36 Å; less sure, for a rearranged joined cell)"], "bonding": "shortest distance across 2.12 Å (O–Lu, the film's atom first); contacts within 1.17 times their covalent radii and 0.7 Å of both atoms' shortest: O–Lu 1.4 per nm² at 2.12 Å, Cu–O 1.4 per nm² at 2.14 Å, La–O 5.5 per nm² at 2.52–2.77 Å, La–Si 1.4 per nm² at 3.17 Å", "structure": {"cell_A": [[7.795, 0.0, 0.0], [-0.168, 9.313, 0.0], [0.0, 0.0, 53.76]], "symbols": "O O Lu O O Lu O Si O Lu Lu O O O Si O O Si O O O Lu Lu O Si O Lu O O Lu O O O O Lu O O Lu O Si O Lu Lu O O O Si O O Si O O O Lu Lu O Si O Lu O O Lu O O O O Lu O O Lu O Si O Lu Lu O O O Si O O Si O O O Lu Lu O Si O Lu O O Lu O O O O Lu O O Lu O Si O Lu Lu O O O Si O O Si O O O Lu Lu O Si O Lu O O Lu O O La Cu O Se Se Cu O La La Cu O Se Se Cu O La La Cu O Se Se Cu O La La Cu O Se Se Cu O La La Cu O Se Se Cu O La La Cu O Se Se Cu O La La Cu O Se Se Cu O La La Cu O Se Se Cu O La La Cu O Se Se Cu O La La Cu O Se Se Cu O La", "substrate_atoms": 128, "positions_from_the_learned_potential_A": [[3.35, 8.35, 6.63], [0.93, 3.57, 6.78], [3.95, 6.33, 6.99], [0.49, 0.86, 7.33], [2.92, 1.81, 7.48], [1.32, 8.33, 7.47], [5.24, 4.66, 7.4], [1.37, 2.22, 7.54], [2.16, 6.2, 7.92], [4.29, 0.45, 8.16], [0.43, 4.94, 8.29], [7.36, 7.1, 8.22], [4.71, 7.14, 8.77], [5.32, 2.29, 8.81], [5.16, 3.9, 8.81], [1.05, 2.71, 9.14], [2.41, 8.71, 9.25], [6.2, 7.62, 9.26], [6.01, 9.22, 9.34], [6.54, 4.28, 9.66], [3.87, 4.37, 9.71], [3.08, 6.43, 10.16], [7.05, 1.83, 10.12], [1.3, 5.29, 10.35], [2.05, 9.25, 10.75], [6.37, 7.04, 10.76], [2.28, 3.3, 10.85], [0.66, 0.2, 10.97], [3.12, 1.27, 10.96], [7.3, 5.18, 11.51], [2.68, 8.06, 11.65], [0.36, 3.14, 11.8], [6.13, 1.33, 12.04], [3.63, 5.74, 12.22], [6.78, 8.57, 12.32], [3.4, 3.17, 12.84], [5.83, 4.28, 12.87], [4.2, 1.12, 12.9], [0.07, 6.77, 12.96], [4.25, 4.53, 13.11], [4.99, 8.49, 13.46], [7.17, 2.66, 13.64], [3.22, 7.34, 13.71], [2.57, 0.09, 13.97], [7.66, 0.18, 14.18], [0.27, 4.58, 14.42], [0.13, 6.19, 14.48], [3.91, 5.03, 14.64], [5.32, 1.78, 14.67], [1.31, 0.62, 14.83], [1.16, 2.23, 14.89], [1.57, 6.63, 15.13], [6.66, 6.72, 15.34], [5.84, 8.78, 15.6], [2.06, 4.15, 15.67], [4.08, 7.63, 15.85], [4.98, 2.28, 16.2], [1.36, 0.04, 16.35], [5.03, 5.69, 16.41], [3.4, 2.53, 16.44], [5.83, 3.64, 16.48], [2.29, 7.55, 16.99], [5.6, 1.07, 17.09], [3.1, 5.48, 17.27], [1.1, 3.69, 17.51], [6.39, 8.1, 17.69], [1.91, 1.62, 17.78], [6.16, 5.54, 18.3], [0.8, 6.64, 18.34], [6.96, 3.49, 18.36], [2.84, 9.14, 18.43], [7.01, 6.89, 18.58], [0.12, 1.54, 18.93], [2.14, 5.02, 19.1], [6.16, 0.39, 19.17], [5.33, 2.46, 19.44], [2.63, 2.54, 19.64], [3.04, 6.94, 19.88], [2.89, 8.56, 19.94], [6.68, 7.4, 20.1], [0.29, 4.14, 20.14], [4.07, 2.98, 20.3], [3.93, 4.6, 20.36], [4.33, 9.0, 20.6], [1.63, 9.08, 20.8], [0.97, 1.83, 21.07], [4.82, 6.52, 21.14], [7.01, 0.68, 21.31], [-0.05, 4.64, 21.66], [4.13, 2.4, 21.81], [0.0, 8.05, 21.88], [6.17, 4.9, 21.9], [0.8, 6.0, 21.94], [5.22, 0.6, 22.46], [0.57, 3.44, 22.55], [5.86, 7.82, 22.76], [3.8, 5.99, 22.94], [1.47, 1.08, 23.16], [4.67, 3.98, 23.22], [1.07, 7.9, 23.95], [3.55, 8.98, 23.81], [1.88, 5.8, 23.86], [5.74, 2.16, 24.01], [1.99, 9.25, 24.08], [2.86, 3.79, 24.48], [4.95, 7.39, 24.67], [1.01, 2.69, 24.63], [0.3, 4.77, 25.11], [5.42, 4.94, 25.03], [5.99, 9.26, 25.36], [5.88, 1.55, 25.52], [1.86, 0.56, 25.59], [3.11, 6.42, 25.48], [6.77, 5.21, 25.94], [6.65, 6.82, 26.14], [7.3, 2.04, 26.14], [4.63, 2.05, 26.46], [3.78, 4.13, 26.43], [0.02, 8.64, 26.56], [2.06, 3.1, 27.31], [3.0, 7.08, 26.97], [6.5, 4.39, 27.32], [2.96, 0.96, 27.48], [1.46, 7.19, 27.41], [3.8, 8.46, 26.93], [0.12, 2.71, 28.18], [3.75, 5.87, 27.78], [0.89, 0.64, 28.11], [3.9, 1.41, 47.13], [3.77, 7.17, 46.22], [5.85, 2.43, 46.86], [5.72, 8.41, 46.39], [3.84, 4.93, 45.59], [5.77, 6.2, 44.78], [3.9, 1.64, 44.92], [5.84, 2.84, 44.4], [3.75, 9.02, 43.52], [3.8, 5.47, 43.16], [5.86, 0.87, 43.03], [5.74, 6.78, 42.36], [3.88, 3.38, 41.81], [5.83, 4.67, 41.07], [3.76, 9.3, 41.16], [5.87, 1.13, 40.63], [3.78, 7.39, 39.78], [3.83, 3.85, 39.34], [5.73, 8.53, 39.25], [5.77, 5.14, 38.6], [3.91, 1.74, 38.04], [5.86, 3.03, 37.3], [3.79, 7.66, 37.39], [5.74, 8.8, 36.86], [3.81, 5.75, 36.0], [3.86, 2.21, 35.57], [5.76, 6.89, 35.47], [5.8, 3.5, 34.82], [3.97, 0.14, 34.24], [5.91, 1.41, 33.37], [3.82, 6.02, 33.62], [5.77, 7.14, 33.12], [3.86, 4.05, 32.23], [3.92, 0.69, 31.81], [5.82, 5.23, 31.72], [5.87, 1.95, 30.84], [3.59, 7.94, 30.37], [5.68, 8.96, 30.4], [3.87, 4.41, 29.96], [5.7, 5.55, 29.4], [0.0, 1.41, 47.13], [-0.12, 7.17, 46.22], [1.95, 2.43, 46.86], [1.82, 8.41, 46.39], [-0.06, 4.93, 45.59], [1.87, 6.2, 44.78], [0.0, 1.64, 44.92], [1.94, 2.84, 44.4], [-0.15, 9.02, 43.52], [-0.1, 5.47, 43.16], [1.97, 0.87, 43.03], [1.84, 6.78, 42.36], [-0.01, 3.38, 41.81], [1.93, 4.67, 41.07], [-0.14, 9.3, 41.16], [1.98, 1.13, 40.63], [-0.11, 7.39, 39.78], [-0.07, 3.85, 39.34], [1.83, 8.53, 39.25], [1.88, 5.14, 38.6], [0.02, 1.74, 38.04], [1.96, 3.03, 37.3], [-0.11, 7.66, 37.39], [1.84, 8.8, 36.86], [-0.08, 5.75, 36.0], [-0.04, 2.21, 35.57], [1.86, 6.89, 35.47], [1.9, 3.5, 34.82], [0.04, 0.13, 34.25], [1.99, 1.39, 33.46], [-0.08, 5.99, 33.65], [1.86, 7.18, 33.11], [-0.05, 4.05, 32.23], [0.02, 0.68, 31.78], [1.87, 5.24, 31.76], [1.96, 1.96, 31.03], [7.62, 7.7, 30.55], [1.56, 9.17, 29.89], [0.0, 4.25, 29.7], [1.93, 5.51, 29.48]], "relaxed_positions_A": [[3.35, 8.35, 6.63], [0.93, 3.57, 6.78], [3.95, 6.33, 6.99], [0.49, 0.86, 7.33], [2.92, 1.81, 7.48], [1.32, 8.33, 7.47], [5.24, 4.66, 7.4], [1.37, 2.22, 7.54], [2.16, 6.2, 7.92], [4.29, 0.45, 8.16], [0.43, 4.94, 8.29], [7.36, 7.1, 8.22], [4.71, 7.14, 8.77], [5.32, 2.29, 8.81], [5.16, 3.9, 8.81], [1.05, 2.71, 9.14], [2.41, 8.71, 9.25], [6.2, 7.62, 9.26], [6.01, 9.22, 9.34], [6.54, 4.28, 9.66], [3.87, 4.37, 9.71], [3.08, 6.43, 10.16], [7.05, 1.83, 10.12], [1.3, 5.29, 10.35], [2.05, 9.25, 10.75], [6.37, 7.04, 10.76], [2.28, 3.3, 10.85], [0.66, 0.2, 10.97], [3.12, 1.27, 10.96], [7.3, 5.18, 11.51], [2.68, 8.06, 11.65], [0.36, 3.14, 11.8], [6.13, 1.33, 12.04], [3.63, 5.74, 12.22], [6.78, 8.57, 12.32], [3.4, 3.17, 12.84], [5.83, 4.28, 12.87], [4.2, 1.12, 12.9], [0.07, 6.77, 12.96], [4.25, 4.53, 13.11], [4.99, 8.49, 13.46], [7.17, 2.66, 13.64], [3.22, 7.34, 13.71], [2.57, 0.09, 13.97], [7.66, 0.18, 14.18], [0.27, 4.58, 14.42], [0.13, 6.19, 14.48], [3.91, 5.03, 14.64], [5.32, 1.78, 14.67], [1.31, 0.62, 14.83], [1.16, 2.23, 14.89], [1.57, 6.63, 15.13], [6.66, 6.72, 15.34], [5.84, 8.78, 15.6], [2.06, 4.15, 15.67], [4.08, 7.63, 15.85], [4.98, 2.28, 16.2], [1.36, 0.04, 16.35], [5.03, 5.69, 16.41], [3.4, 2.53, 16.44], [5.83, 3.64, 16.48], [2.29, 7.55, 16.99], [5.6, 1.07, 17.09], [3.1, 5.48, 17.27], [1.1, 3.69, 17.51], [6.39, 8.1, 17.69], [1.91, 1.62, 17.78], [6.16, 5.54, 18.3], [0.8, 6.64, 18.34], [6.96, 3.49, 18.36], [2.84, 9.14, 18.43], [7.01, 6.89, 18.58], [0.12, 1.54, 18.93], [2.14, 5.02, 19.1], [6.16, 0.39, 19.17], [5.33, 2.46, 19.44], [2.63, 2.54, 19.64], [3.04, 6.94, 19.88], [2.89, 8.56, 19.94], [6.68, 7.4, 20.1], [0.29, 4.14, 20.14], [4.07, 2.98, 20.3], [3.93, 4.6, 20.36], [4.33, 9.0, 20.6], [1.63, 9.08, 20.8], [0.97, 1.83, 21.07], [4.82, 6.52, 21.14], [7.01, 0.68, 21.31], [-0.05, 4.64, 21.66], [4.13, 2.4, 21.81], [0.0, 8.05, 21.88], [6.17, 4.9, 21.9], [0.8, 6.0, 21.94], [5.22, 0.6, 22.46], [0.57, 3.44, 22.55], [5.86, 7.83, 22.73], [3.8, 5.99, 22.89], [1.51, 1.13, 23.13], [4.66, 4.0, 23.2], [1.09, 7.92, 23.86], [3.56, 8.99, 23.76], [1.9, 5.81, 23.83], [5.69, 2.18, 23.96], [2.0, 9.27, 24.03], [2.88, 3.84, 24.46], [4.96, 7.4, 24.62], [1.07, 2.72, 24.65], [0.31, 4.78, 25.05], [5.41, 4.98, 24.96], [5.99, 9.27, 25.29], [5.88, 1.56, 25.46], [1.86, 0.56, 25.53], [3.12, 6.49, 25.39], [6.77, 5.23, 25.87], [6.67, 6.85, 26.07], [7.32, 2.05, 26.07], [4.64, 2.06, 26.41], [3.81, 4.13, 26.39], [0.03, 8.68, 26.5], [2.05, 3.09, 27.13], [3.01, 7.13, 26.89], [6.46, 4.37, 27.21], [2.95, 0.98, 27.4], [1.46, 7.26, 27.3], [3.82, 8.51, 26.86], [0.13, 2.72, 28.09], [3.74, 5.89, 27.67], [0.91, 0.66, 28.04], [3.91, 1.38, 47.07], [3.79, 7.14, 46.15], [5.86, 2.4, 46.79], [5.73, 8.38, 46.32], [3.85, 4.9, 45.53], [5.78, 6.17, 44.71], [3.91, 1.61, 44.85], [5.85, 2.81, 44.33], [3.76, 8.99, 43.45], [3.81, 5.44, 43.09], [5.88, 0.84, 42.96], [5.75, 6.75, 42.3], [3.9, 3.35, 41.75], [5.84, 4.64, 41.01], [3.77, 9.27, 41.1], [5.89, 1.1, 40.57], [3.8, 7.36, 39.71], [3.84, 3.82, 39.28], [5.74, 8.5, 39.18], [5.79, 5.11, 38.53], [3.93, 1.71, 37.97], [5.87, 3.0, 37.23], [3.8, 7.63, 37.32], [5.75, 8.77, 36.79], [3.83, 5.72, 35.93], [3.87, 2.18, 35.5], [5.77, 6.86, 35.4], [5.82, 3.47, 34.76], [3.98, 0.12, 34.19], [5.92, 1.38, 33.32], [3.83, 6.0, 33.54], [5.78, 7.13, 33.05], [3.87, 4.04, 32.15], [3.96, 0.67, 31.77], [5.82, 5.21, 31.63], [5.89, 1.95, 30.75], [3.62, 7.94, 30.32], [5.69, 8.98, 30.31], [3.87, 4.37, 29.82], [5.71, 5.53, 29.33], [0.02, 1.38, 47.07], [-0.11, 7.14, 46.15], [1.96, 2.4, 46.79], [1.84, 8.38, 46.32], [-0.04, 4.9, 45.53], [1.88, 6.17, 44.71], [0.02, 1.61, 44.85], [1.95, 2.81, 44.33], [-0.13, 8.99, 43.45], [-0.08, 5.44, 43.09], [1.98, 0.84, 42.96], [1.86, 6.75, 42.3], [-0.0, 3.35, 41.75], [1.94, 4.64, 41.01], [-0.12, 9.27, 41.1], [1.99, 1.1, 40.57], [-0.1, 7.36, 39.71], [-0.05, 3.82, 39.28], [1.84, 8.5, 39.18], [1.89, 5.11, 38.53], [0.03, 1.71, 37.97], [1.97, 3.0, 37.23], [-0.09, 7.63, 37.32], [1.85, 8.77, 36.79], [-0.07, 5.72, 35.93], [-0.02, 2.18, 35.5], [1.87, 6.86, 35.4], [1.92, 3.47, 34.76], [0.05, 0.11, 34.18], [2.0, 1.37, 33.4], [-0.07, 5.98, 33.56], [1.87, 7.17, 33.04], [-0.03, 4.04, 32.17], [0.01, 0.66, 31.72], [1.88, 5.23, 31.67], [1.97, 1.93, 30.97], [7.63, 7.7, 30.44], [1.59, 9.16, 29.82], [0.03, 4.24, 29.55], [1.94, 5.52, 29.4]], "largest_force_eV_per_A": 0.041}, "notes_on_the_results": {"warnings": ["Lu₂SiO₅'s bare levels, and so the dipole, are those of its partly filled plane, and may be far from a real surface's. So may the line-up, where the crystals hardly bond.", "In the slab of LaCuOSe, the elements' potentials have shifted from the bulk's by amounts that differ by 0.45 eV, and their mean places its edges."]}, "run_times": ["structure search with the learned potential PET-MAD and D3 (208 atoms): 641 s on 16 vCPUs (AMD EPYC).", "r²SCAN+rVV10 potentials and edges of a bulk crystal in our DFT code (32 atoms): 26 s on 16 vCPUs (AMD EPYC).", "HSE06 band edges of a bulk crystal in our DFT code (32 atoms): 62 s on 60 vCPUs (AMD EPYC).", "r²SCAN+rVV10 potentials and edges of a bulk crystal in our DFT code (8 atoms): 5 s on 16 vCPUs (AMD EPYC).", "HSE06 band edges of a bulk crystal in our DFT code (8 atoms): 14 s on 16 vCPUs (Intel Xeon).", "r²SCAN+rVV10 relaxation of a slab in our DFT code, 6 runs (128 to 208 atoms): 638 to 15,221 s each on 16 vCPUs (Intel Xeon).", "r²SCAN+rVV10 single point of a slab in our DFT code, 3 runs (128 to 208 atoms): 328 to 6,866 s each on 16 vCPUs (AMD EPYC, Intel Xeon).", "r²SCAN+rVV10 relaxation of a slab in our DFT code, 2 runs (80 atoms): 122 to 158 s each on 16 vCPUs (Intel Xeon).", "r²SCAN+rVV10 single point of a slab in our DFT code, 2 runs (80 atoms): 107 to 108 s each on 16 vCPUs (Intel Xeon)."]}